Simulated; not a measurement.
{"property": "local vibrational modes of a defect", "host": "zinc-blende GaP", "formula": "GaP", "defect": "an interstitial P", "symbol": "P_i", "charge": "-1", "space_group_of_the_host": "F-43m", "series": ["Local modes of an interstitial atom in zinc-blende GaP", "Local modes of P_i in zinc-blende GaP, by charge", "Local modes of P_i(-1) across hosts"], "method": "Every value is calculated by DFT, and not measured, in the plane-wave PAW program VASP 6.6.1, and is in the meta-GGA r²SCAN unless it's under another method's name. The cell has 64 sites, on the lattice of r²SCAN in our DFT code, with a shifted 2×2×2 k-mesh, a cutoff of 500 eV and the PAW files Ga_d_GW and P_GW. Its charge has a uniform background, and its forces no correction for that. Each run began with a rough one in PBEsol, from neutral atoms, whose mismatch in charge can set off a BRMIX warning there. The form and spin that it starts from were the lowest at this charge in HSE06, in a search of many sites, shapes and spins in our DFT code, in which this charge is stable for some Fermi levels. That leaves out states whose carrier spreads into the host's bands. Such a search misses a lower form in about 4% of cases. r²SCAN relaxed that start, and moved the light atom (P#1) by ±0.02 Å along three axes. The other force constants began as the perfect supercell's in r²SCAN, with guessed springs for new bonds. Those that a local mode needs were then calculated, by further moves along it, until at least 95% of it lay along calculated moves. That analysis is by our own code. To compare methods, r²SCAN, the screened hybrid HSE06 and the GGAs PBEsol and RPBE were each set to relax the defect in a cell of 64 sites with one k-point, and to move it there along the highest of those modes, up to three (only the highest of a degenerate set), allowing for a small change in their shape. All keep that one lattice. Each method's own would change its values. There is no dispersion term, spin–orbit coupling, temperature or zero-point expansion of the lattice.", "lab_check": "For modes of heavier atoms, r²SCAN passed a check against 45 measured lines in semiconductors, with none in an oxide. It found no mode for one. Its harmonic values of the rest were 2.0% off on average and 9% at worst, and its changes between defects in one host were 8% off, with the right sign in 269 of the 270 that were over 3%. HSE06 was about 2% off, and PBEsol and RPBE 3 to 4% too low. Over both H and heavier atoms, 45 isotope shifts were 4.6% off. Most of the measured lines were read in abstracts, reviews and tables, and no mode in a gap of the host's bands was among them.", "known_error": "No larger cell was tried in this host. In silicon, a cell of this size with this k-mesh mostly gave wavenumbers up to 3% lower than one of 216 sites, and another structure for H beside Pt or Ag. Harder PAW files at 950 eV changed 115 defects' modes by 0.5% on average and 7% at most. Moving every atom changed three defects' by at most 0.2%. A mode near a band's edge can count as local in one cell and not in another, and one can be missed if it's weakly localised, above all in a gap, or if it lies mostly on a displaced neighbour. Under 1,000 cm⁻¹ HSE06's values, which come from its forces, are now and then rough. ", "definitions": "A local mode here lies outside the perfect crystal's phonon bands (over 1% above their top, or in a gap and 2.5% clear of them), and has at least 30% of its kinetic energy on the light atoms and their neighbours. The defect's other atoms may have modes of their own, which are given apart, and only where they were calculated and lie over 2% above the bands. The point group is that of the atoms within about 3 Å of the defect, to 0.05 Å. Modes that it makes degenerate are given as one, at their mean, since the cell's shape and its k-points can split them, and can lower the point group too. Wavenumbers are harmonic unless they're called anharmonic, and are for each element's commonest isotope. Whether a mode shows in infrared absorption or Raman scattering isn't calculated. A light atom's force constants and own wavenumbers are with every other atom held, along its three principal axes, and aren't lines of a spectrum. Its quartiles are those of the wavenumbers among which its kinetic energy along that axis is shared once all atoms move. Inside the host's bands these are rough, since they rest mostly on the perfect crystal's force constants, and are no sharp lines. A small v is a vacancy.", "notes": ["PBEsol has no values, as by our test it relaxed to another structure, or put the unpaired electrons elsewhere.", "RPBE has no values, as by our test it relaxed to another structure, or put the unpaired electrons elsewhere."], "structure_in_r²SCAN": {"shape": "One P lies between the sites, with 1 P at 2.12 Å and 2 Ga at 2.24 to 2.29 Å. One P lies between the sites, with 1 P at 2.12 Å and 2 Ga at 2.24 to 2.29 Å. A 4-fold site of P is empty, 1.16 Å from the P and 1.16 Å from the P. Those two atoms are 2.12 Å apart.", "point_group": "C2", "atoms_Å": {"P#1": "0.000 0.000 0.000", "P#2": "-1.065 -0.001 1.833", "Ga#3": "0.908 1.954 -0.624", "Ga#4": "-1.929 -0.967 -0.760", "Ga#5": "0.862 -0.968 2.598", "Ga#6": "-1.975 1.953 2.459"}, "largest_force_left_eV/Å": 0.009}, "electrons_in_r²SCAN": {"net_spin_μB": 0, "least_gap_within_one_spin_at_the_k_point_eV": 1.3, "energies_of_other_net_spins_above_it_unrelaxed_with_64_sites_and_one_k_point_eV": {"2 μB": 1.28}}, "top_of_the_host's_phonon_bands_in_r²SCAN": "398 cm⁻¹, from the force constants of a perfect cell of 216 sites. Those lack the long-range field of the longest longitudinal optical waves, which may lie higher, or in a gap. Without that field a gap among the optical bands can also close, and a mode in it then isn't listed.", "local_modes": [{"r²SCAN_wavenumber_cm⁻¹": 542, "degeneracy": 1, "lies": "36% above the host's phonon bands", "motion": "It mainly stretches P#2–P#1.", "shares_of_its_kinetic_energy": {"P#2": 0.48, "P#1": 0.48}, "moves_for_a_longest_of_1": {"P#1": "0.50 0.29 -0.81", "P#2": "-0.50 0.29 0.81", "Ga#3": "-0.03 -0.12 0.01", "Ga#4": "-0.03 -0.02 -0.04", "Ga#5": "0.03 -0.02 0.04", "Ga#6": "0.03 -0.12 -0.01"}, "changes_of_bonds_with_those_moves": {"P#1–P#2": 1.91, "P#1–Ga#3": -0.8, "P#1–Ga#4": 0.32}, "direction_of_P#1's_move": "21° from a ⟨110⟩ direction", "by_method_with_64_sites_and_one_k_point_cm⁻¹": {"r²SCAN": 527, "HSE06": 526}, "methods'_range_as_%_of_their_mean": 0.2}, {"r²SCAN_wavenumber_cm⁻¹": 446, "degeneracy": 1, "lies": "12% above the host's phonon bands", "shares_of_its_kinetic_energy": {"P#2": 0.34, "P#1": 0.32, "Ga#6": 0.06, "Ga#3": 0.06, "Ga#5": 0.04, "Ga#4": 0.04}, "moves_for_a_longest_of_1": {"P#1": "-0.57 -0.78 -0.06", "P#2": "-0.59 0.81 -0.08", "Ga#3": "0.07 0.28 -0.03", "Ga#4": "0.21 0.02 0.05", "Ga#5": "0.22 -0.02 0.05", "Ga#6": "0.07 -0.28 -0.03"}, "changes_of_bonds_with_those_moves": {"P#1–Ga#3": 1.17, "P#1–Ga#4": -1.03}, "direction_of_P#1's_move": "9° from a ⟨110⟩ direction", "by_method_with_64_sites_and_one_k_point_cm⁻¹": {"r²SCAN": 443, "HSE06": 445}, "methods'_range_as_%_of_their_mean": 0.3}, {"r²SCAN_wavenumber_cm⁻¹": 301, "degeneracy": 1, "lies": "in the gap between the host's phonon bands, from 255 to 329 cm⁻¹", "shares_of_its_kinetic_energy": {"P#2": 0.28, "P#1": 0.25, "Ga#5": 0.1, "Ga#4": 0.09, "Ga#6": 0.06, "Ga#3": 0.05}, "moves_for_a_longest_of_1": {"P#1": "0.59 -0.46 0.59", "P#2": "0.64 0.49 0.59", "Ga#3": "0.10 0.24 -0.12", "Ga#4": "-0.30 -0.17 -0.17", "Ga#5": "-0.33 0.18 -0.17", "Ga#6": "0.12 -0.27 -0.12"}, "changes_of_bonds_with_those_moves": {"P#1–Ga#3": 0.61, "P#1–Ga#4": 0.88}, "direction_of_P#1's_move": "6° from a ⟨111⟩ direction", "by_method_with_64_sites_and_one_k_point_cm⁻¹": {"r²SCAN": 296, "HSE06": 302}, "methods'_range_as_%_of_their_mean": 2.0}, {"r²SCAN_wavenumber_cm⁻¹": 284, "degeneracy": 1, "lies": "in the gap between the host's phonon bands, from 255 to 329 cm⁻¹", "shares_of_its_kinetic_energy": {"P#1": 0.21, "P#2": 0.18, "Ga#3": 0.11, "Ga#6": 0.1, "Ga#4": 0.1, "Ga#5": 0.08}, "moves_for_a_longest_of_1": {"P#1": "0.78 -0.60 0.17", "P#2": "-0.72 -0.56 -0.15", "Ga#3": "0.17 0.41 -0.20", "Ga#4": "-0.38 -0.16 -0.20", "Ga#5": "0.35 -0.14 0.19", "Ga#6": "-0.18 0.39 0.18"}, "changes_of_bonds_with_those_moves": {"P#1–P#2": 0.47, "P#1–Ga#3": 0.74, "P#1–Ga#4": 0.91}, "direction_of_P#1's_move": "12° from a ⟨110⟩ direction"}], "modes_above_the_bands_on_the_defect's_other_atoms": [{"r²SCAN_wavenumber_cm⁻¹": 420, "atom_with_the_largest_share": "P (26%), 4.5 Å from the nearest light atom, with Ga at 2.30 Å, Ga at 2.34 Å, Ga at 2.36 Å and Ga at 2.37 Å"}, {"r²SCAN_wavenumber_cm⁻¹": 414, "atom_with_the_largest_share": "P (17%), 4.5 Å from the nearest light atom, with Ga at 2.30 Å, Ga at 2.34 Å, Ga at 2.36 Å and Ga at 2.37 Å"}], "light_atoms_in_r²SCAN": [{"atom": "P#1", "neighbours_Å": {"P#2": 2.12, "Ga#3": 2.243, "Ga#4": 2.288}, "principal_axes": [{"axis": "-0.60 -0.56 0.57", "force_constant_eV/Å²": 20.3, "own_wavenumber_cm⁻¹": 422, "quartiles_cm⁻¹": [180, 450, 540]}, {"axis": "0.25 0.55 0.80", "force_constant_eV/Å²": 13.4, "own_wavenumber_cm⁻¹": 343, "quartiles_cm⁻¹": [180, 380, 420]}, {"axis": "0.76 -0.62 0.19", "force_constant_eV/Å²": 6.49, "own_wavenumber_cm⁻¹": 239, "quartiles_cm⁻¹": [150, 230, 300]}]}], "bonds_by_method_with_64_sites_and_one_k_point_Å": {"P#1–P#2": {"r²SCAN": 2.161, "HSE06": 2.17}}, "host_crystal": {"primitive_cell_Å": ["2.7260 -2.7260 0.0000", "-2.7260 0.0000 -2.7260", "2.7260 2.7260 0.0000"], "supercell_matrices": {"64 sites": [[-2, -4, -2], [-2, 0, 2], [-2, 0, -2]]}}, "run_times": ["r²SCAN relaxation, force constants and local modes, in VASP, in the small cell, on a 2×2×2 k-mesh (65 atoms): 5,056 s on 32 vCPUs (Intel Xeon).", "r²SCAN relaxation and displacements, in VASP, in the small cell (65 atoms): 1,515 s on 16 vCPUs (AMD EPYC).", "HSE06 relaxation and displacements, in VASP, in the small cell (65 atoms): 2,149 s on 32 vCPUs (AMD EPYC).", "PBEsol relaxation and displacements, in VASP, in the small cell (65 atoms): 1,432 s on 16 vCPUs (AMD EPYC).", "RPBE relaxation and displacements, in VASP, in the small cell (65 atoms): 1,199 s on 16 vCPUs (Intel Xeon).", "r²SCAN single point at another spin, in VASP, in the small cell (65 atoms): 196 s on 16 vCPUs (AMD EPYC)."]}